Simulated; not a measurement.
{"reaction": "MoI4 + SiH2 → Mo(SiH2I)I3", "what": "Insertion in the gas: SiH2 inserts into the Mo–I bond.", "about": "One reaction of two uncharged molecules in the gas. The first is a precursor for atomic layer or chemical vapour deposition, a fragment of one or the product of its earlier exchanges, and the other a co-reactant, etchant, by-product or radical that it may meet. Such reactions run where doses overlap, and are only analogues of those on a surface. The reaction was listed by rule, so the same pair may react faster in another way, and its molecules may never have been made. Each is taken as a monomer, though some, such as BH3 and many of Al's, dimerise. Formulas show which atoms are joined, and no multiple bonds.", "method": {"program": "PySCF 2.15.1, in Gaussian basis sets with density fitting. Elements beyond Kr have scalar-relativistic core potentials, and lighter ones no relativity.", "search": "The learned potential OrbMol-v2 searched each molecule's shapes, conformers and spins. It sought the path from random guesses with the bonds half made, and by drawing the free molecules together, and followed each saddle down on both sides. Isomers of one complex are taken to interconvert freely.", "structures": "The lowest few forms of each molecule and the lowest path's saddles were relaxed in ωB97X-D3(BJ), in def2-TZVP with def2-SVP on C and H. So were that path's intermediates, and the reactants' complex and the deepest one where the potential binds them by over 34 kJ/mol, in one whole spin. That functional also gave the harmonic vibrations (by finite differences), the dipoles, the Mayer bond orders and the Hirshfeld charges, whose free atoms are spherical, spin-restricted Hartree–Fock ones.", "energies": "Single points on those structures in def2-TZVPD, with no counterpoise correction. ωB97M-V is the main method, and each molecule has the spin that is lowest in it. Open shells are unrestricted, and so is a singlet saddle, pair's complex or molecule with a partly filled d shell, where ωB97X-D3(BJ) finds that lower. Those states were tested for stability only in that functional, from which the others start. The d⁰ molecules of Cr, Ru and Os were tested too, unless a doubt says otherwise, but are taken as open shells only where all four functionals prefer that by 8 kJ/mol or more, since exact exchange favours it. Other singlet molecules are restricted and untested. r²SCAN has no exact exchange, and usually puts barriers too low. Spin–orbit coupling is left out, but for the levels of free O, OH and halogen atoms, which are from separate first-order PBE0 runs in our DFT code.", "CCSD(T)": "On restricted Hartree–Fock orbitals with a frozen core, in def2-TZVPP, plus MP2's change on going to def2-QZVPP. It isn't extrapolated to a complete basis. Transition metals' outer s and p shells, and the d shells of Ga to Br and In to I, are correlated in these valence bases with no counterpoise correction, which overbinds their saddles and complexes (by up to 26 kJ/mol, or 39%, in a few tests in MP2).", "thermal_terms": "Ideal gases at 1 bar, of rigid rotors with unscaled harmonic vibrations, each in one conformer. The entropy of modes under about 100 cm⁻¹ is damped by Grimme's formula. All the methods share these terms.", "rates": "Transition-state theory from the free reactants over each saddle, with Eckart's tunnelling. That is in series with their meeting, as hard spheres 5 Å across, and with the products' parting, by detailed balance with such a meeting (or for a single product, with its falling apart at kT/h). They're forward rates, in the limit of high pressure, with any complex in a steady state. An error of 10 kJ/mol changes one eightfold at 300 °C. The shared entropies' error can be tenfold too, and isn't in the spread."}, "known_errors": ["Against measurements on small molecules, ωB97M-V missed three of our five marks. Its reaction enthalpies are off by 7 kJ/mol on average (8%) in 27 cases with no transition metal, which passed, and by 20 (24%) in 14 with one, which missed. Its 16 rates of abstraction are off threefold on average, which passed. Its 12 other rates are off twentyfold, and their changes between like cases by 106%, which missed. The worst are its only two of transition metals: Ti(NMe2)4 with NH3 is ten million times too slow, for no known reason, and Fe(CO)4 with H2, which changes spin, 20,000 times too fast. Its 20 activation energies are off by 7 kJ/mol (42%), which missed. In that order CCSD(T), which lacks that Ti case, is off by 6%, 16%, elevenfold, eightfold and 21%. Four more cases have no calculated rate. Nearly all the rates are of silanes and germanes, and none is of Mo, W, Ru, Rh or Ir, nor of an exchange between centres, a silylation, an addition to an oxo or a transfer of O.", "In 47 random cases with a rate, most of them small, a separate search from other random starts gave one over ten times higher in 1 (2%), by 300,000 times, and over ten times lower in 2.", "DFT refines only the potential's lowest saddle for a stage, unless that fails. "], "molecules": {"MoI4": {"spin": "triplet", "other_spins_over_it_kJ_mol": {"singlet, as one determinant that mixes spins (⟨S²⟩ is 1.01 in ωB97M-V), so the pure spin's gap can be twice this": {"ωB97M-V": 33.4, "PW6B95-D3(BJ)": 30.6, "PBE0-D3(BJ)": 33.5, "r²SCAN-D4": 39.8}}, "reacting_bonds": ["Mo–I 2.53 Å, order 1.28"], "charges_e": ["Mo +0.34"], "dipole_D": 0.0, "symmetry_number": 12}, "SiH2": {"spin": "singlet", "dipole_D": 0.27, "symmetry_number": 2}, "Mo(SiH2I)I3": {"spin": "triplet", "reacting_bonds": ["Mo–Si 2.42 Å, order 1.01", "Si–I 2.47 Å, order 0.94"], "charges_e": ["Mo +0.26", "Si +0.17"], "dipole_D": 2.61, "symmetry_number": 1}}, "the_parted_bond_in_the_product": "Mo–I 2.88 Å, order 0.53", "reaction_enthalpy_at_298_K_kJ_mol": {"ωB97M-V": -207.4, "PW6B95-D3(BJ)": -217.0, "PBE0-D3(BJ)": -226.1, "r²SCAN-D4": -215.6, "CCSD(T)": -205.4, "range": "20.7 kJ/mol, 10% of their mean size", "signs": "agree"}, "of_which_zero_point_kJ_mol": 15.2, "reaction_entropy_at_298_K_J_mol_K": -143.1, "ωB97M-V_reaction_free_energy_at_1_bar_kJ_mol": {"100 °C": -153.7, "200 °C": -138.9, "300 °C": -124.3, "400 °C": -109.8}, "paths": [{"whole_spin": "triplet", "tries": 64, "path": "The lowest found. A lower one may exist.", "stages": [{"no_barrier": "On the potential the free reactants can fall together into the product with no barrier. ωB97X-D3(BJ) single points at 23 places on that approach, from -17 to -258 kJ/mol over those molecules in their lowest spins, show none over 4 kJ/mol, though one between two of them wouldn't show, and that functional and basis tend to bind more than ωB97M-V does."}], "lowest_complexes_found": [{"what": "the reactants' complex", "enthalpy_over_the_free_reactants_at_298_K_kJ_mol": {"ωB97M-V": -107.1, "PW6B95-D3(BJ)": -122.6, "PBE0-D3(BJ)": -128.5, "r²SCAN-D4": -117.1, "range": "21.4 kJ/mol, 18% of their mean size", "signs": "agree"}, "entropy_at_298_K_J_mol_K": -141.5, "parting": ["Mo–I 2.62 Å, order 0.90"], "forming": ["Mo–Si 3.08 Å, order 0.28", "Si–I 2.63 Å, order 0.70"], "other_bonds_between_the_two": ["Mo–H 1.89 Å, order 0.35"], "charge_on_the_first_reactants_atoms_e": 0.12, "spin_on_them": 1.97}]}], "rates": {"no_saddle": "The methods enter only by the reaction's free energy, so their agreement says nothing of the rate's error.", "°C": [100, 200, 300, 400], "log10_rate_constant_cm3_per_molecule_and_s": {"hard spheres": [-9.4, -9.3, -9.3, -9.3]}, "ωB97M-V_log10_chance_per_collision": [0.0, 0.0, 0.0, 0.0], "ωB97M-V_limited_at_300_°C_by": "the reactants' meeting, so this is only a ceiling, and the need to line up can make the real rate far lower"}, "doubts": ["A single product has to lose its energy in collisions, so at a reactor's low pressure the rate can be far lower, or the product may fall apart in another way."], "notes_on_the_results": {"doubts": ["In the product the parted bond is only 0.35 Å longer than it was, so some of it remains, as a bridge or as in a σ complex."]}, "run_times": ["search over shapes, conformers and spins, with the learned potential OrbMol-v2, 3 runs (3 to 8 atoms): 13 to 36 s each on 4 vCPUs (AMD EPYC, Intel Xeon).", "ωB97X-D3(BJ) relaxations and vibrations, and single points in four functionals, in PySCF, 2 runs (5 to 8 atoms): 7,653 to 20,369 s each on 16 vCPUs (AMD EPYC).", "ωB97X-D3(BJ) relaxations and vibrations, and single points in four functionals, in PySCF (3 atoms): 13 s on 4 vCPUs (AMD EPYC).", "search for a reaction's path, with the learned potential OrbMol-v2 (8 atoms): 123 s on 16 vCPUs (AMD EPYC).", "ωB97X-D3(BJ) single points along a path, in PySCF (8 atoms): 3,868 s on 8 vCPUs (AMD EPYC).", "ωB97X-D3(BJ) relaxation of a complex, its vibrations, and single points in four functionals, in PySCF (8 atoms): 1,771 s on 8 vCPUs (AMD EPYC).", "CCSD(T) in a triple-zeta basis, and MP2 in that and a quadruple-zeta one, in PySCF, 2 runs (5 to 8 atoms): 5,067 to 21,367 s each on 32 vCPUs (AMD EPYC).", "CCSD(T) in a triple-zeta basis, and MP2 in that and a quadruple-zeta one, in PySCF (3 atoms): 7 s on 4 vCPUs (AMD EPYC)."]}